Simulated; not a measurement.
{"material": "C2/c Y₂SiO₅(10-1) on F-43m YNiBi(100)", "family": "junctions of semiconductors and insulators", "design": {"substrate": "YNiBi", "film": "Y2SiO5", "fit": 1}, "method": "One abrupt interface between two stoichiometric slabs in vacuum, at 0 K, with the film strained to the substrate. Indices are on the axes of each space group's standard setting. Each crystal was relaxed beforehand in r²SCAN+rVV10 in VASP. The learned potential PET-MAD ranked its faces and endings, and with D3 chose the arrangement, and but for magnetic metals and some other magnets set the film's thinning and inner displacements and each slab's far face, which DFT holds as they are. r²SCAN+rVV10 in our DFT code (PAW, 480 eV, dipole correction) relaxed up to 6 Å on each side of the interface, and the same atoms of each slab alone, for up to three pairs of endings. The values are those of the pair with the highest work of separation less the cost of its two cuts, which is the potential's less what the bare slabs gain in DFT. Band edges are those of the unstrained bulk crystals in HSE06, plus any spin–orbit shift from r²SCAN in VASP, lined up by the atoms' potentials in each slab's middle, and followed to the interface along any field there.", "check_against_measurements": {"summary": "The valence offsets were compared with published measurements on 103 pairs, whatever face was measured, and the conduction offsets on 40, many of them derived from measured gaps. They were 0.91 and 0.93 eV off (root mean square). Half of the valence offsets were within 0.38 eV, but 19 missed by over 1 eV, and the worst by 3.9 eV. Sorted afterwards, those with a face that is said to be made neutral by a partly filled plane, or with a warning of a field, did no better than predicting no change, and those with a gap of over 6 eV were about 1.2 eV off. The work and the dipole are unchecked. About a fifth of the library was added after this comparison: most of its magnets, ordered alloys and semimetals, every crystal of over 24 atoms, and those with Pr, Nd or a noble gas.", "properties": {"valence offset": {"bar": "missed, with a mean error in a change of 0.92 eV, against a bar of 0.35 and 1.76 for predicting no change", "least_change_taken_as_resolved": "0.95 eV"}, "conduction offset": {"bar": "missed, with a mean error in a change of 0.70 eV, against a bar of 0.35 and 1.42 for predicting no change", "least_change_taken_as_resolved": "0.95 eV"}}}, "known_limit": "Our DFT code often warns that a k-mesh, which is shifted off Γ, lacks the crystal's symmetry. For 107 bulk crystals with that warning, the HSE06 gaps were within 0.1 eV of VASP's. Its effect on the slabs is untested.", "warnings": ["Spin–orbit coupling may close or invert YNiBi's gap, which these edges don't allow for, so they may be out by a few tenths of an eV.", "Only those faces of Y₂SiO₅ that have small cells were tried, so it may have one of lower energy.", "Nothing tests how far the two crystals would react in time, or whether this interface could be grown. Other faces, endings or oxygen contents can give very different values."], "caution": "Some of these results are doubtful; see the notes after them.", "substrate": {"formula": "YNiBi", "space_group": "F-43m", "lattice_lengths_A": [6.427, 6.427, 6.427], "face": "(100)", "cells_in_the_ending": 2, "outer_planes_before_relaxing": "Ni, Y₂Bi₂ at 1.6 Å", "on_the_relaxed_bare_face": "each element's outermost atom lies at a depth of 0.0 Å for Ni, 1.0 Å for Bi and 1.2 Å for Y", "hse06_gap_eV": 0.22, "r2scan_rvv10_gap_without_spin_orbit_coupling_eV": 0.3, "spin_orbit_coupling_included": true, "bare_ionisation_energy_eV": 3.66, "bare_electron_affinity_eV": 3.44}, "film": {"formula": "Y2SiO5", "space_group": "C2/c", "lattice_lengths_A": [14.412, 6.704, 10.377], "face": "(10-1)", "cells_in_the_ending": 1, "outer_planes_before_relaxing": "O₄, Y₂ at 0.4 Å, Si₂O₂ at 1.0 Å, Y₂O₂ at 1.7 Å", "on_the_relaxed_bare_face": "each element's outermost atom lies at a depth of 0.0 Å for O, 0.5 Å for Y and 0.8 Å for Si", "note": "The lattice lengths are the unstrained crystal's, and the bare levels the strained film's.", "hse06_gap_eV": 6.56, "r2scan_rvv10_gap_without_spin_orbit_coupling_eV": 5.42, "spin_orbit_coupling_included": true, "bare_ionisation_energy_eV": 7.42, "bare_electron_affinity_eV": 0.86}, "fit": "1 cell of Y₂SiO₅(10-1) on 4 of YNiBi(100), with [010] along [001], in 82.6 Å² and 212 atoms; the film is strained by +2.9% and −4.1% in the plane and +0.1% along its normal", "values": {"valence_offset_eV": -5.03, "conduction_offset_eV": 1.31, "work_of_separation_J_per_m2": 1.38, "shortest_distance_across_A": 1.86, "interface_dipole_eV": -1.27, "alignment": "straddling (type I), with the lower conduction edge in YNiBi and the higher valence edge in YNiBi"}, "standard_errors": {}, "definitions": {"valence_offset_eV": "The film's valence edge less the substrate's.", "conduction_offset_eV": "The film's conduction edge less the substrate's.", "work_of_separation_J_per_m2": "The energy to part the interface into two relaxed slabs, with the film still strained.", "shortest_distance_across_A": "The shortest distance between an atom of the substrate and one of the film.", "interface_dipole_eV": "How far joining raises the film's levels against the substrate's, from where a common vacuum level puts them."}, "search": ["the learned potential PET-MAD, with D3's dispersion, relaxed 32 placings of 2 pairs of endings, and has a work of separation of 1.39 J/m² for this one", "YNiBi(100) is made neutral by a partly filled outer plane, and ends, before relaxing and in 2 cells of its face, in Ni, Y₂Bi₂ at 1.6 Å", "Y₂SiO₅ ends, before relaxing and in one cell of its face, in O₄, Y₂ at 0.4 Å, Si₂O₂ at 1.0 Å, Y₂O₂ at 1.7 Å"], "other_endings": ["in the same DFT with Y₂SiO₅ ending in O₂, Y₂O₂ at 0.4 Å, Si₂O₂ at 1.2 Å, Y₂O₂ at 1.8 Å, which ranks 0.15 J/m² behind: valence offset −4.63 eV, conduction offset +1.71 eV, dipole −0.93 eV and work of separation 1.30 J/m², with a bare ionisation energy of 7.36 eV for Y₂SiO₅ and O–Ni nearest across (its joined cell's furthest atom, of Y, moved 0.88 Å; less sure, for next to no gap in the joined cell)"], "bonding": "shortest distance across 1.86 Å (O–Ni, the film's atom first); contacts within 1.17 times their covalent radii and 0.7 Å of both atoms' shortest: O–Ni 2.4 per nm² at 1.86–1.92 Å, O–Y 4.8 per nm² at 2.30–2.65 Å, Y–Bi 3.6 per nm² at 3.12–3.94 Å", "structure": {"cell_A": [[4.545, 4.545, 0.0], [-9.09, 9.09, 0.0], [0.0, 0.0, 56.0]], "symbols": "Ni Y Bi Y Bi Ni Ni Y Bi Y Bi Ni Ni Y Bi Y Bi Ni Ni Y Bi Y Bi Ni Ni Y Bi Y Bi Ni Ni Y Bi Y Bi Ni Ni Y Bi Y Bi Ni Ni Y Bi Y Bi Ni Ni Y Bi Y Bi Ni Ni Y Bi Y Bi Ni Ni Y Bi Y Bi Ni Ni Y Bi Y Bi Ni Ni Y Bi Y Bi Ni Ni Y Bi Y Bi Ni O O O O Y Y O O Si Si Y Y O O O O O O O O Y Y Si Si O O Y Y O O O O O O O O Y Y O O Si Si Y Y O O O O O O O O Y Y Si Si O O Y Y O O O O O O O O Y Y O O Si Si Y Y O O O O O O O O Y Y Si Si O O Y Y O O O O O O O O Y Y O O Si Si Y Y O O O O O O O O Y Y Si Si O O Y Y O O O O", "substrate_atoms": 84, "positions_from_the_learned_potential_A": [[-2.27, 4.55, 6.95], [-0.02, 9.1, 8.18], [2.27, 6.78, 8.04], [0.02, 4.55, 8.18], [2.27, 2.32, 8.03], [0.0, 6.82, 9.73], [0.0, 2.28, 9.72], [-2.27, 6.82, 11.31], [-0.0, 4.55, 11.35], [-2.27, 2.28, 11.31], [-0.0, 0.0, 11.35], [-2.27, 4.54, 12.93], [2.27, 4.54, 12.93], [-4.54, 4.54, 14.54], [-2.27, 2.27, 14.54], [0.0, 4.54, 14.54], [2.27, 2.27, 14.54], [0.0, 6.82, 16.14], [0.0, 2.27, 16.14], [-2.27, 6.82, 17.75], [0.0, 4.54, 17.75], [-2.27, 2.27, 17.75], [0.0, 0.0, 17.75], [-2.27, 4.54, 19.36], [2.27, 4.54, 19.36], [-4.54, 4.54, 20.97], [-2.27, 2.27, 20.97], [0.0, 4.54, 20.97], [2.27, 2.27, 20.97], [0.0, 6.82, 22.57], [0.0, 2.27, 22.57], [-2.27, 6.82, 24.15], [-0.01, 4.53, 24.18], [2.26, 6.8, 24.21], [4.52, 4.53, 24.21], [-2.28, 4.52, 25.8], [2.24, 4.5, 25.8], [-4.63, 13.34, 27.57], [2.2, 6.7, 27.47], [-0.08, 4.49, 27.41], [2.13, 2.17, 27.3], [-0.17, 1.92, 28.8], [-6.82, 9.1, 6.95], [4.52, 4.55, 8.18], [-2.27, 11.32, 8.04], [-4.52, 9.1, 8.18], [-2.27, 6.87, 8.03], [-4.54, 11.37, 9.73], [-4.54, 6.82, 9.72], [-6.82, 11.36, 11.31], [-4.55, 9.09, 11.35], [-6.82, 6.82, 11.31], [-4.55, 4.55, 11.35], [-6.82, 9.09, 12.93], [-2.27, 9.09, 12.93], [0.0, 0.0, 14.54], [-6.82, 6.82, 14.54], [-4.54, 9.09, 14.54], [-2.27, 6.82, 14.54], [-4.54, 11.36, 16.14], [-4.54, 6.82, 16.14], [2.27, 2.27, 17.75], [-4.54, 9.09, 17.75], [-6.82, 6.82, 17.75], [-4.54, 4.54, 17.75], [-6.82, 9.09, 19.36], [-2.27, 9.09, 19.36], [0.0, 0.0, 20.97], [-6.82, 6.82, 20.97], [-4.54, 9.09, 20.97], [-2.27, 6.82, 20.97], [-4.54, 11.36, 22.57], [-4.54, 6.82, 22.57], [2.26, 2.26, 24.15], [-4.53, 9.11, 24.18], [-6.81, 6.83, 24.14], [-4.53, 4.55, 24.21], [-6.83, 9.08, 25.76], [-2.21, 9.14, 25.76], [-4.35, 4.65, 27.65], [-6.8, 6.83, 27.27], [-4.53, 9.08, 27.4], [-2.15, 6.94, 27.26], [-1.35, 10.29, 29.33], [4.4, 4.59, 49.05], [-4.3, 4.98, 49.05], [-3.87, 10.93, 48.92], [-1.55, 4.15, 48.91], [-1.44, 1.75, 48.54], [-6.0, 6.28, 48.54], [-4.75, 7.98, 48.32], [1.4, 5.04, 48.32], [-4.21, 12.38, 48.23], [-3.0, 4.5, 48.23], [-0.42, 6.1, 47.62], [-5.81, 9.8, 47.62], [-7.32, 8.13, 47.46], [1.25, 7.61, 47.46], [-2.58, 5.59, 47.06], [-5.3, 11.96, 47.06], [-1.59, 8.2, 46.97], [1.18, 1.89, 46.98], [3.26, 5.73, 46.4], [-5.44, 6.12, 46.39], [-3.64, 7.47, 46.44], [1.91, 3.94, 46.44], [0.16, 1.58, 45.74], [-1.29, 9.22, 45.73], [0.46, 5.64, 45.7], [-5.35, 8.92, 45.7], [-7.19, 7.54, 45.24], [-2.7, 2.93, 45.23], [-0.31, 3.01, 45.08], [-2.72, 9.69, 45.08], [-8.31, 9.58, 44.74], [-0.19, 8.6, 44.74], [-3.36, 7.23, 44.16], [2.15, 3.65, 44.17], [-2.23, 4.74, 43.87], [-4.45, 11.62, 43.87], [-4.49, 9.28, 43.7], [0.1, 4.77, 43.7], [1.42, 6.61, 43.25], [-6.32, 7.96, 43.25], [-2.72, 6.14, 43.17], [-5.85, 12.1, 43.17], [-8.02, 9.35, 42.51], [0.03, 8.31, 42.51], [-1.33, 6.57, 42.42], [-6.29, 10.71, 42.43], [3.57, 4.06, 41.97], [-3.78, 5.81, 41.97], [-0.13, 2.17, 41.88], [-1.87, 9.51, 41.88], [-4.32, 8.75, 41.43], [0.63, 4.61, 41.43], [2.37, 5.97, 41.34], [-5.69, 7.01, 41.34], [-2.94, 9.18, 40.69], [0.2, 3.22, 40.69], [-7.07, 8.71, 40.6], [0.66, 7.35, 40.6], [-1.17, 6.03, 40.15], [-5.75, 10.55, 40.15], [-3.43, 10.58, 39.98], [-1.21, 3.7, 39.99], [-2.31, 8.09, 39.69], [1.29, 2.61, 39.68], [2.65, 5.77, 39.09], [-5.49, 6.71, 39.1], [-5.32, 12.38, 38.8], [-2.99, 5.61, 38.8], [-3.03, 3.28, 38.63], [-7.54, 7.86, 38.63], [-6.22, 9.7, 38.18], [-0.32, 6.5, 38.18], [3.28, 4.68, 38.1], [-4.4, 6.09, 38.1], [-2.02, 7.89, 37.44], [1.49, 2.31, 37.44], [0.13, 0.57, 37.35], [-0.29, 9.26, 37.35], [-4.06, 7.15, 36.9], [2.22, 4.35, 36.9], [-3.22, 9.8, 36.81], [-0.41, 3.5, 36.81], [1.68, 7.29, 36.36], [-7.0, 7.69, 36.36], [-5.26, 9.06, 36.27], [0.32, 5.55, 36.27], [-1.48, 3.18, 35.62], [-2.89, 10.86, 35.61], [-1.07, 7.26, 35.53], [-6.97, 10.44, 35.53], [-8.8, 9.12, 35.08], [-4.29, 4.54, 35.08], [-1.95, 4.59, 34.91], [-4.3, 11.34, 34.91], [-0.85, 2.08, 34.6], [-1.8, 10.23, 34.59], [-5.01, 8.86, 34.01], [0.54, 5.34, 33.98], [-3.91, 6.32, 33.66], [3.07, 4.21, 33.63], [-6.13, 10.89, 33.59], [-1.53, 6.42, 33.59], [-0.11, 8.19, 33.01], [-7.89, 9.45, 33.02], [-4.32, 7.79, 33.06], [1.59, 4.6, 33.04], [-0.58, 1.73, 32.36], [-1.48, 9.94, 32.35], [-2.87, 8.21, 32.44], [1.15, 3.13, 32.49], [1.89, 5.45, 31.66], [-5.25, 7.5, 31.74], [-1.71, 3.58, 31.72], [-3.32, 11.04, 31.62], [-5.91, 10.54, 31.29], [-1.19, 6.17, 31.28], [0.69, 7.54, 31.07], [-7.28, 8.66, 31.07], [-4.47, 10.76, 30.51], [-1.43, 4.7, 30.58], [0.58, 1.41, 30.48], [-1.12, 8.79, 30.41], [-2.97, 7.47, 30.24], [1.88, 3.21, 30.31], [-4.71, 12.27, 29.85], [-2.92, 4.88, 29.9], [-4.21, 9.41, 29.63], [-0.11, 4.35, 29.69]], "relaxed_positions_A": [[-2.27, 4.55, 6.95], [-0.02, 9.1, 8.18], [2.27, 6.78, 8.04], [0.02, 4.55, 8.18], [2.27, 2.32, 8.03], [0.0, 6.82, 9.73], [0.0, 2.28, 9.72], [-2.27, 6.82, 11.31], [-0.0, 4.55, 11.35], [-2.27, 2.28, 11.31], [-0.0, 0.0, 11.35], [-2.27, 4.54, 12.93], [2.27, 4.54, 12.93], [-4.54, 4.54, 14.54], [-2.27, 2.27, 14.54], [0.0, 4.54, 14.54], [2.27, 2.27, 14.54], [0.0, 6.82, 16.14], [0.0, 2.27, 16.14], [-2.27, 6.82, 17.75], [0.0, 4.54, 17.75], [-2.27, 2.27, 17.75], [0.0, 0.0, 17.75], [-2.27, 4.54, 19.36], [2.27, 4.54, 19.36], [-4.54, 4.54, 20.97], [-2.27, 2.27, 20.97], [0.0, 4.54, 20.97], [2.27, 2.27, 20.97], [0.0, 6.82, 22.57], [0.0, 2.27, 22.57], [-2.27, 6.83, 24.15], [-0.01, 4.54, 24.17], [2.27, 6.81, 24.21], [4.53, 4.52, 24.22], [-2.26, 4.54, 25.78], [2.22, 4.51, 25.81], [-4.67, 13.36, 27.54], [2.17, 6.71, 27.48], [-0.09, 4.49, 27.41], [2.1, 2.14, 27.3], [-0.22, 1.92, 28.84], [-6.82, 9.1, 6.95], [4.52, 4.55, 8.18], [-2.27, 11.32, 8.04], [-4.52, 9.1, 8.18], [-2.27, 6.87, 8.03], [-4.54, 11.37, 9.73], [-4.54, 6.82, 9.72], [-6.82, 11.36, 11.31], [-4.55, 9.09, 11.35], [-6.82, 6.82, 11.31], [-4.55, 4.55, 11.35], [-6.82, 9.09, 12.93], [-2.27, 9.09, 12.93], [0.0, 0.0, 14.54], [-6.82, 6.82, 14.54], [-4.54, 9.09, 14.54], [-2.27, 6.82, 14.54], [-4.54, 11.36, 16.14], [-4.54, 6.82, 16.14], [2.27, 2.27, 17.75], [-4.54, 9.09, 17.75], [-6.82, 6.82, 17.75], [-4.54, 4.54, 17.75], [-6.82, 9.09, 19.36], [-2.27, 9.09, 19.36], [0.0, 0.0, 20.97], [-6.82, 6.82, 20.97], [-4.54, 9.09, 20.97], [-2.27, 6.82, 20.97], [-4.54, 11.36, 22.57], [-4.54, 6.82, 22.57], [2.25, 2.26, 24.15], [-4.53, 9.11, 24.17], [-6.79, 6.83, 24.14], [-4.53, 4.55, 24.22], [-6.81, 9.07, 25.74], [-2.24, 9.14, 25.74], [-4.31, 4.68, 27.62], [-6.8, 6.87, 27.3], [-4.5, 9.14, 27.38], [-2.11, 6.96, 27.28], [-1.35, 10.27, 29.32], [4.38, 4.59, 49.02], [-4.32, 4.97, 49.01], [-3.89, 10.93, 48.89], [-1.57, 4.15, 48.88], [-1.46, 1.74, 48.5], [-6.02, 6.28, 48.5], [-4.77, 7.98, 48.28], [1.38, 5.04, 48.29], [-4.23, 12.38, 48.2], [-3.02, 4.5, 48.2], [-0.44, 6.09, 47.59], [-5.83, 9.8, 47.59], [-7.34, 8.12, 47.43], [1.23, 7.61, 47.42], [-2.6, 5.58, 47.03], [-5.32, 11.96, 47.03], [-1.62, 8.19, 46.94], [1.16, 1.88, 46.95], [3.24, 5.73, 46.36], [-5.46, 6.12, 46.36], [-3.67, 7.47, 46.41], [1.88, 3.93, 46.41], [0.14, 1.58, 45.7], [-1.31, 9.22, 45.7], [0.44, 5.63, 45.67], [-5.37, 8.91, 45.67], [-7.21, 7.53, 45.2], [-2.72, 2.93, 45.2], [-0.33, 3.0, 45.05], [-2.74, 9.69, 45.05], [-8.33, 9.57, 44.71], [-0.21, 8.6, 44.71], [-3.38, 7.23, 44.13], [2.12, 3.64, 44.13], [-2.25, 4.74, 43.84], [-4.47, 11.61, 43.83], [-4.51, 9.28, 43.67], [0.07, 4.77, 43.67], [1.39, 6.6, 43.22], [-6.34, 7.96, 43.22], [-2.74, 6.14, 43.13], [-5.87, 12.09, 43.14], [-8.04, 9.34, 42.48], [0.01, 8.3, 42.48], [-1.35, 6.56, 42.39], [-6.31, 10.71, 42.39], [3.55, 4.06, 41.94], [-3.8, 5.81, 41.94], [-0.15, 2.16, 41.85], [-1.89, 9.5, 41.85], [-4.34, 8.74, 41.4], [0.61, 4.6, 41.4], [2.35, 5.97, 41.31], [-5.71, 7.01, 41.31], [-2.96, 9.18, 40.65], [0.18, 3.22, 40.65], [-7.09, 8.71, 40.57], [0.64, 7.35, 40.57], [-1.19, 6.03, 40.12], [-5.77, 10.54, 40.12], [-3.45, 10.57, 39.95], [-1.23, 3.7, 39.96], [-2.33, 8.09, 39.65], [1.27, 2.6, 39.65], [2.63, 5.77, 39.06], [-5.52, 6.71, 39.06], [-5.34, 12.37, 38.77], [-3.01, 5.61, 38.76], [-3.05, 3.28, 38.6], [-7.56, 7.86, 38.6], [-6.24, 9.69, 38.14], [-0.34, 6.5, 38.15], [3.26, 4.68, 38.06], [-4.42, 6.09, 38.07], [-2.04, 7.89, 37.41], [1.47, 2.3, 37.4], [0.11, 0.56, 37.32], [-0.31, 9.25, 37.32], [-4.09, 7.15, 36.87], [2.2, 4.35, 36.87], [-3.24, 9.79, 36.78], [-0.43, 3.5, 36.77], [1.66, 7.29, 36.33], [-7.02, 7.69, 36.33], [-5.28, 9.05, 36.24], [0.3, 5.55, 36.24], [-1.5, 3.17, 35.58], [-2.91, 10.85, 35.58], [-1.09, 7.25, 35.5], [-6.99, 10.44, 35.5], [-8.82, 9.12, 35.05], [-4.32, 4.54, 35.05], [-1.97, 4.6, 34.92], [-4.33, 11.33, 34.91], [-0.87, 2.07, 34.59], [-1.81, 10.22, 34.58], [-5.01, 8.84, 34.02], [0.52, 5.31, 34.0], [-3.91, 6.31, 33.66], [3.05, 4.19, 33.64], [-6.15, 10.88, 33.54], [-1.54, 6.4, 33.54], [-0.11, 8.17, 33.01], [-7.9, 9.43, 33.02], [-4.32, 7.78, 33.05], [1.57, 4.58, 33.04], [-0.59, 1.72, 32.29], [-1.47, 9.92, 32.3], [-2.86, 8.19, 32.46], [1.15, 3.11, 32.49], [1.86, 5.46, 31.68], [-5.25, 7.5, 31.74], [-1.73, 3.58, 31.73], [-3.32, 11.03, 31.64], [-5.9, 10.52, 31.29], [-1.21, 6.16, 31.27], [0.68, 7.52, 31.03], [-7.29, 8.65, 31.04], [-4.46, 10.76, 30.52], [-1.44, 4.69, 30.57], [0.61, 1.39, 30.49], [-1.14, 8.77, 30.41], [-3.03, 7.44, 30.22], [1.89, 3.21, 30.26], [-4.69, 12.27, 29.88], [-2.91, 4.85, 29.86], [-4.18, 9.4, 29.65], [-0.11, 4.34, 29.7]], "largest_force_eV_per_A": 0.069}, "notes_on_the_results": {"warnings": ["YNiBi's bare levels, and so the dipole, are those of its partly filled plane, and may be far from a real surface's. So may the line-up, where the crystals hardly bond.", "The joined cell has rearranged, moving an atom of Ni in YNiBi by 1.8 Å, and another search could end elsewhere.", "The crystals have begun to react or mix, and the values include that. These atoms have lost at least half of their shortest bonds to their own crystal, and are bonded to the other: 1 Ni of YNiBi (from Bi to O)."]}, "run_times": ["structure search with the learned potential PET-MAD and D3 (212 atoms): 944 s on 16 vCPUs (AMD EPYC).", "r²SCAN+rVV10 potentials and edges of a bulk crystal in our DFT code, 2 runs (3 to 32 atoms): 10 to 22 s each on 16 vCPUs (AMD EPYC, Intel Xeon).", "HSE06 band edges of a bulk crystal in our DFT code (3 atoms): 12 s on 16 vCPUs (AMD EPYC).", "HSE06 band edges of a bulk crystal in our DFT code (32 atoms): 7 s on 60 vCPUs (AMD EPYC).", "r²SCAN+rVV10 relaxation of a slab in our DFT code, 5 runs (84 to 212 atoms): 196 to 3,369 s each on 16 vCPUs (AMD EPYC, Intel Xeon).", "r²SCAN+rVV10 single point of a slab in our DFT code, 5 runs (84 to 212 atoms): 51 to 612 s each on 16 vCPUs (AMD EPYC, Intel Xeon)."]}